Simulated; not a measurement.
{"material": "Ibam Ba₂ZnBi₂(010) on P-3m1 SrMg₂N₂(10-11)", "family": "junctions of semiconductors and insulators", "design": {"substrate": "SrMg2N2", "film": "Ba2ZnBi2", "fit": 1}, "method": "One abrupt interface between two stoichiometric slabs in vacuum, at 0 K, with the film strained to the substrate. Indices are on the axes of each space group's standard setting. Each crystal was relaxed beforehand in r²SCAN+rVV10 in VASP. The learned potential PET-MAD ranked its faces and endings, and with D3 chose the arrangement, and but for magnetic metals and some other magnets set the film's thinning and inner displacements and each slab's far face, which DFT holds as they are. r²SCAN+rVV10 in our DFT code (PAW, 480 eV, dipole correction) relaxed up to 6 Å on each side of the interface, and the same atoms of each slab alone, for up to three pairs of endings. The values are those of the pair with the highest work of separation less the cost of its two cuts, which is the potential's less what the bare slabs gain in DFT. Band edges are those of the unstrained bulk crystals in HSE06, plus any spin–orbit shift from r²SCAN in VASP, lined up by the atoms' potentials in each slab's middle, and followed to the interface along any field there.", "check_against_measurements": {"summary": "The valence offsets were compared with published measurements on 103 pairs, whatever face was measured, and the conduction offsets on 40, many of them derived from measured gaps. They were 0.91 and 0.93 eV off (root mean square). Half of the valence offsets were within 0.38 eV, but 19 missed by over 1 eV, and the worst by 3.9 eV. Sorted afterwards, those with a face that is said to be made neutral by a partly filled plane, or with a warning of a field, did no better than predicting no change, and those with a gap of over 6 eV were about 1.2 eV off. The work and the dipole are unchecked. About a fifth of the library was added after this comparison: most of its magnets, ordered alloys and semimetals, every crystal of over 24 atoms, and those with Pr, Nd or a noble gas.", "properties": {"valence offset": {"bar": "missed, with a mean error in a change of 0.92 eV, against a bar of 0.35 and 1.76 for predicting no change", "least_change_taken_as_resolved": "0.95 eV"}, "conduction offset": {"bar": "missed, with a mean error in a change of 0.70 eV, against a bar of 0.35 and 1.42 for predicting no change", "least_change_taken_as_resolved": "0.95 eV"}}}, "known_limit": "Our DFT code often warns that a k-mesh, which is shifted off Γ, lacks the crystal's symmetry. For 107 bulk crystals with that warning, the HSE06 gaps were within 0.1 eV of VASP's. Its effect on the slabs is untested.", "warnings": ["Spin–orbit coupling may close or invert Ba₂ZnBi₂'s gap, which these edges don't allow for, so they may be out by a few tenths of an eV.", "Nothing tests how far the two crystals would react in time, or whether this interface could be grown. Other faces, endings or oxygen contents can give very different values."], "substrate": {"formula": "SrMg2N2", "space_group": "P-3m1", "lattice_lengths_A": [3.603, 3.603, 6.334], "face": "(10-11)", "cells_in_the_ending": 1, "outer_planes_before_relaxing": "Mg, SrN₂ at 0.8 Å, Mg at 1.7 Å, Mg at 2.8 Å", "on_the_relaxed_bare_face": "each element's outermost atom lies at a depth of 0.0 Å for Mg, 0.5 Å for Sr and 0.5 Å for N", "hse06_gap_eV": 2.95, "r2scan_rvv10_gap_without_spin_orbit_coupling_eV": 2.42, "spin_orbit_coupling_included": true, "bare_ionisation_energy_eV": 3.59, "bare_electron_affinity_eV": 0.64}, "film": {"formula": "Ba2ZnBi2", "space_group": "Ibam", "lattice_lengths_A": [7.304, 14.387, 7.094], "face": "(010)", "cells_in_the_ending": 1, "outer_planes_before_relaxing": "Ba₂, Bi₂ at 0.3 Å, Zn₂ at 1.9 Å", "on_the_relaxed_bare_face": "each element's outermost atom lies at a depth of 0.0 Å for Ba, 0.2 Å for Bi and 1.9 Å for Zn", "note": "The lattice lengths are the unstrained crystal's, and the bare levels the strained film's.", "hse06_gap_eV": 0.03, "r2scan_rvv10_gap_without_spin_orbit_coupling_eV": 0.37, "spin_orbit_coupling_included": true, "bare_ionisation_energy_eV": 2.55, "bare_electron_affinity_eV": 2.52}, "fit": "2 cells of Ba₂ZnBi₂(010) on 4 of SrMg₂N₂(10-11), with [100] along [1-210], in 101.7 Å² and 220 atoms; the film is strained by −0.5% and −1.4% in the plane and +0.8% along its normal", "values": {"valence_offset_eV": 1.14, "conduction_offset_eV": -1.78, "work_of_separation_J_per_m2": 0.48, "shortest_distance_across_A": 3.14, "interface_dipole_eV": 0.09, "alignment": "straddling (type I), with the lower conduction edge in Ba₂ZnBi₂ and the higher valence edge in Ba₂ZnBi₂"}, "standard_errors": {}, "definitions": {"valence_offset_eV": "The film's valence edge less the substrate's.", "conduction_offset_eV": "The film's conduction edge less the substrate's.", "work_of_separation_J_per_m2": "The energy to part the interface into two relaxed slabs, with the film still strained.", "shortest_distance_across_A": "The shortest distance between an atom of the substrate and one of the film.", "interface_dipole_eV": "How far joining raises the film's levels against the substrate's, from where a common vacuum level puts them."}, "search": ["the learned potential PET-MAD, with D3's dispersion, relaxed 32 placings, and has a work of separation of 0.57 J/m² for this one", "SrMg₂N₂ ends, before relaxing and in one cell of its face, in Mg, SrN₂ at 0.8 Å, Mg at 1.7 Å, Mg at 2.8 Å", "Ba₂ZnBi₂ ends, before relaxing and in one cell of its face, in Ba₂, Bi₂ at 0.3 Å, Zn₂ at 1.9 Å"], "other_endings": [], "bonding": "shortest distance across 3.14 Å (Ba–N, the film's atom first); contacts within 1.17 times their covalent radii and 0.7 Å of both atoms' shortest: Ba–N 1.0 per nm² at 3.14 Å, Bi–Mg 1.0 per nm² at 3.27 Å, Ba–Mg 4.9 per nm² at 3.34–3.80 Å, Bi–Sr 2.9 per nm² at 3.76–4.00 Å, Ba–Sr 3.9 per nm² at 3.78–3.85 Å", "structure": {"cell_A": [[-7.205, 0.0, 0.0], [0.0, -14.121, 0.0], [0.0, 0.0, 60.48]], "symbols": "Mg N Sr N Mg Mg N Sr N Mg Mg N Sr N Mg Mg N Sr N Mg Mg N Sr N Mg Mg N Sr N Mg Mg N Sr N Mg Mg N Sr N Mg Mg N Sr N Mg Mg N Sr N Mg Mg N Sr N Mg Mg N Sr N Mg Mg N Sr N Mg Mg N Sr N Mg Mg N Sr N Mg Mg N Sr N Mg Mg N Sr N Mg Mg N Sr N Mg Mg N Sr N Mg Mg N Sr N Mg Mg N Sr N Mg Mg N Sr N Mg Mg N Sr N Mg Mg N Sr N Mg Mg N Sr N Mg Mg N Sr N Mg Mg N Sr N Mg Mg N Sr N Mg Ba Ba Bi Bi Zn Zn Bi Bi Ba Ba Ba Ba Bi Bi Zn Zn Bi Bi Ba Ba Ba Ba Bi Bi Zn Zn Bi Bi Ba Ba Ba Ba Bi Bi Zn Zn Bi Bi Ba Ba Ba Ba Bi Bi Zn Zn Bi Bi Ba Ba Ba Ba Bi Bi Zn Zn Bi Bi Ba Ba Ba Ba Bi Bi Zn Zn Bi Bi Ba Ba Ba Ba Bi Bi Zn Zn Bi Bi Ba Ba", "substrate_atoms": 140, "positions_from_the_learned_potential_A": [[-5.41, -4.28, 7.07], [-3.6, -3.34, 7.58], [-5.4, -1.14, 7.53], [-5.41, -6.25, 7.98], [-3.61, -5.32, 8.66], [-3.6, -2.84, 9.66], [-5.4, -1.89, 10.35], [-5.4, -6.93, 10.54], [-3.6, -4.83, 10.71], [-5.4, -3.88, 11.35], [-5.4, -1.47, 12.49], [-3.6, -0.51, 13.17], [-3.6, -5.51, 13.32], [-5.4, -3.46, 13.47], [-3.6, -2.5, 14.15], [-3.6, -0.09, 15.29], [-3.6, -6.19, 15.97], [-5.4, -4.14, 16.12], [-3.6, -2.08, 16.27], [-5.4, -1.12, 16.95], [-3.6, -5.78, 18.09], [-5.4, -4.81, 18.77], [-3.6, -2.76, 18.92], [-5.4, -0.7, 19.06], [-5.4, -6.8, 19.75], [-5.39, -4.4, 20.88], [-3.61, -3.44, 21.55], [-5.39, -1.34, 21.7], [-5.39, -6.38, 21.88], [-3.59, -5.44, 22.59], [-3.64, -2.94, 23.61], [-5.43, -2.05, 24.36], [-5.3, -7.19, 24.78], [-3.54, -4.96, 24.69], [-5.38, -4.12, 25.27], [-1.8, -4.28, 7.07], [-0.0, -3.34, 7.58], [-1.8, -1.14, 7.53], [-1.8, -6.25, 7.98], [-0.0, -5.32, 8.66], [-0.0, -2.84, 9.66], [-1.8, -1.89, 10.35], [-1.8, -6.93, 10.54], [-0.0, -4.83, 10.71], [-1.8, -3.88, 11.35], [-1.8, -1.47, 12.49], [-7.21, -0.51, 13.17], [-7.21, -5.51, 13.32], [-1.8, -3.46, 13.47], [-7.21, -2.5, 14.15], [-0.0, -0.09, 15.29], [-7.21, -6.19, 15.97], [-1.8, -4.14, 16.12], [-0.0, -2.08, 16.27], [-1.8, -1.12, 16.95], [-0.0, -5.78, 18.09], [-1.8, -4.81, 18.77], [-7.21, -2.76, 18.92], [-1.8, -0.7, 19.06], [-1.8, -6.8, 19.75], [-1.79, -4.39, 20.9], [-7.18, -3.43, 21.51], [-1.81, -1.34, 21.71], [-1.78, -6.39, 21.89], [-7.18, -5.44, 22.57], [-7.15, -2.98, 23.58], [-1.78, -2.0, 24.2], [-1.76, -7.11, 24.64], [-0.02, -4.91, 24.61], [-1.79, -3.9, 25.09], [-3.61, -11.35, 7.07], [-1.8, -10.4, 7.58], [-3.6, -8.21, 7.53], [-3.6, -13.31, 7.98], [-1.8, -12.38, 8.66], [-1.8, -9.9, 9.66], [-3.6, -8.95, 10.35], [-3.6, -13.99, 10.54], [-1.8, -11.89, 10.71], [-3.6, -10.94, 11.35], [-3.6, -8.53, 12.49], [-1.8, -7.57, 13.17], [-1.8, -12.58, 13.32], [-3.6, -10.52, 13.47], [-1.8, -9.56, 14.15], [-1.8, -7.15, 15.29], [-1.8, -13.25, 15.97], [-3.6, -11.2, 16.12], [-1.8, -9.14, 16.27], [-3.6, -8.18, 16.95], [-1.8, -12.84, 18.09], [-3.6, -11.87, 18.77], [-1.8, -9.82, 18.92], [-3.6, -7.76, 19.06], [-3.6, -13.86, 19.75], [-3.6, -11.45, 20.87], [-1.8, -10.52, 21.58], [-3.6, -8.41, 21.7], [-3.61, -13.44, 21.84], [-1.87, -12.5, 22.62], [-1.81, -10.02, 23.66], [-3.62, -9.08, 24.18], [-3.7, -0.12, 24.89], [-1.85, -12.0, 24.83], [-3.7, -10.95, 25.25], [-0.0, -11.35, 7.07], [-5.41, -10.4, 7.58], [-7.2, -8.21, 7.53], [-0.0, -13.31, 7.98], [-5.41, -12.38, 8.66], [-5.4, -9.9, 9.66], [-0.0, -8.95, 10.35], [-0.0, -13.99, 10.54], [-5.4, -11.89, 10.71], [-0.0, -10.94, 11.35], [-0.0, -8.53, 12.49], [-5.4, -7.57, 13.17], [-5.4, -12.58, 13.32], [-0.0, -10.52, 13.47], [-5.4, -9.56, 14.15], [-5.4, -7.15, 15.29], [-5.4, -13.25, 15.97], [-7.21, -11.2, 16.12], [-5.4, -9.14, 16.27], [-7.21, -8.18, 16.95], [-5.4, -12.84, 18.09], [-7.21, -11.87, 18.77], [-5.4, -9.82, 18.92], [-0.0, -7.76, 19.06], [-7.21, -13.86, 19.75], [-0.03, -11.46, 20.9], [-5.42, -10.48, 21.48], [-7.2, -8.4, 21.71], [-0.02, -13.45, 21.91], [-5.38, -12.51, 22.53], [-5.41, -10.05, 23.53], [-7.18, -9.12, 24.4], [-0.03, -0.05, 24.57], [-5.39, -11.98, 24.51], [-7.15, -11.15, 25.17], [-2.96, -9.0, 53.41], [-6.05, -12.53, 53.41], [-2.41, -5.47, 53.13], [-6.6, -9.0, 53.13], [-0.9, -10.77, 51.47], [-0.9, -7.23, 51.47], [-6.6, -12.53, 49.86], [-2.42, -9.0, 49.87], [-6.0, -9.01, 49.51], [-3.02, -5.46, 49.51], [-6.62, -12.53, 46.19], [-2.4, -9.01, 46.19], [-6.01, -8.99, 45.86], [-3.01, -5.49, 45.86], [-4.51, -7.24, 44.22], [-4.51, -10.77, 44.23], [-3.01, -9.02, 42.59], [-6.01, -12.52, 42.59], [-2.4, -5.48, 42.26], [-6.62, -9.0, 42.26], [-3.01, -9.0, 38.94], [-6.0, -12.54, 38.94], [-2.41, -5.46, 38.61], [-6.61, -9.02, 38.61], [-0.9, -10.77, 36.97], [-0.9, -7.24, 36.98], [-6.61, -12.55, 35.34], [-2.41, -8.99, 35.34], [-6.0, -9.01, 35.01], [-3.02, -5.46, 35.01], [-6.57, -12.54, 31.68], [-2.43, -9.0, 31.7], [-6.07, -9.03, 31.33], [-3.03, -5.48, 31.38], [-4.55, -7.27, 29.74], [-4.47, -10.77, 29.69], [-3.07, -8.98, 27.95], [-5.82, -12.54, 27.91], [-2.55, -5.47, 27.92], [-6.69, -8.98, 27.84], [-2.96, -1.94, 53.41], [-6.05, -5.47, 53.41], [-2.41, -12.53, 53.13], [-6.6, -1.94, 53.13], [-0.9, -3.71, 51.47], [-0.9, -0.17, 51.47], [-6.6, -5.47, 49.86], [-2.42, -1.94, 49.87], [-6.0, -1.95, 49.51], [-3.02, -12.53, 49.51], [-6.62, -5.47, 46.19], [-2.4, -1.95, 46.19], [-6.01, -1.93, 45.86], [-3.01, -12.55, 45.86], [-4.51, -0.18, 44.22], [-4.51, -3.71, 44.23], [-3.01, -1.96, 42.59], [-6.01, -5.46, 42.59], [-2.4, -12.54, 42.26], [-6.62, -1.93, 42.26], [-3.01, -1.94, 38.94], [-6.0, -5.48, 38.94], [-2.41, -12.52, 38.61], [-6.61, -1.96, 38.61], [-0.9, -3.71, 36.97], [-0.9, -0.18, 36.98], [-6.61, -5.49, 35.34], [-2.41, -1.93, 35.34], [-6.0, -1.95, 35.01], [-3.02, -12.53, 35.01], [-6.63, -5.46, 31.69], [-2.4, -1.94, 31.7], [-6.05, -1.92, 31.33], [-2.97, -12.51, 31.36], [-4.45, -0.18, 29.71], [-4.53, -3.65, 29.75], [-2.95, -1.95, 28.03], [-6.1, -5.47, 28.1], [-2.12, -12.5, 27.92], [-6.59, -1.96, 27.74]], "relaxed_positions_A": [[-5.41, -4.28, 7.07], [-3.6, -3.34, 7.58], [-5.4, -1.14, 7.53], [-5.41, -6.25, 7.98], [-3.61, -5.32, 8.66], [-3.6, -2.84, 9.66], [-5.4, -1.89, 10.35], [-5.4, -6.93, 10.54], [-3.6, -4.83, 10.71], [-5.4, -3.88, 11.35], [-5.4, -1.47, 12.49], [-3.6, -0.51, 13.17], [-3.6, -5.51, 13.32], [-5.4, -3.46, 13.47], [-3.6, -2.5, 14.15], [-3.6, -0.09, 15.29], [-3.6, -6.19, 15.97], [-5.4, -4.14, 16.12], [-3.6, -2.08, 16.27], [-5.4, -1.12, 16.95], [-3.6, -5.78, 18.09], [-5.4, -4.81, 18.77], [-3.6, -2.76, 18.92], [-5.4, -0.7, 19.06], [-5.4, -6.8, 19.75], [-5.39, -4.4, 20.88], [-3.61, -3.44, 21.56], [-5.39, -1.34, 21.7], [-5.39, -6.39, 21.89], [-3.59, -5.44, 22.59], [-3.64, -2.95, 23.62], [-5.42, -2.06, 24.37], [-5.31, -7.18, 24.74], [-3.54, -4.97, 24.7], [-5.39, -4.12, 25.25], [-1.8, -4.28, 7.07], [-0.0, -3.34, 7.58], [-1.8, -1.14, 7.53], [-1.8, -6.25, 7.98], [-0.0, -5.32, 8.66], [-0.0, -2.84, 9.66], [-1.8, -1.89, 10.35], [-1.8, -6.93, 10.54], [-0.0, -4.83, 10.71], [-1.8, -3.88, 11.35], [-1.8, -1.47, 12.49], [-7.21, -0.51, 13.17], [-7.21, -5.51, 13.32], [-1.8, -3.46, 13.47], [-7.21, -2.5, 14.15], [0.0, -0.09, 15.29], [-7.21, -6.19, 15.97], [-1.8, -4.14, 16.12], [0.0, -2.08, 16.27], [-1.8, -1.12, 16.95], [0.0, -5.78, 18.09], [-1.8, -4.81, 18.77], [-7.21, -2.76, 18.92], [-1.8, -0.7, 19.06], [-1.8, -6.8, 19.75], [-1.79, -4.39, 20.9], [-7.18, -3.43, 21.51], [-1.82, -1.35, 21.72], [-1.79, -6.4, 21.89], [-7.18, -5.44, 22.56], [-7.14, -2.97, 23.57], [-1.78, -2.01, 24.2], [-1.77, -7.13, 24.63], [-0.01, -4.92, 24.6], [-1.77, -3.93, 25.05], [-3.61, -11.35, 7.07], [-1.8, -10.4, 7.58], [-3.6, -8.21, 7.53], [-3.6, -13.31, 7.98], [-1.8, -12.38, 8.66], [-1.8, -9.9, 9.66], [-3.6, -8.95, 10.35], [-3.6, -13.99, 10.54], [-1.8, -11.89, 10.71], [-3.6, -10.94, 11.35], [-3.6, -8.53, 12.49], [-1.8, -7.57, 13.17], [-1.8, -12.58, 13.32], [-3.6, -10.52, 13.47], [-1.8, -9.56, 14.15], [-1.8, -7.15, 15.29], [-1.8, -13.25, 15.97], [-3.6, -11.2, 16.12], [-1.8, -9.14, 16.27], [-3.6, -8.18, 16.95], [-1.8, -12.84, 18.09], [-3.6, -11.87, 18.77], [-1.8, -9.82, 18.92], [-3.6, -7.76, 19.06], [-3.6, -13.86, 19.75], [-3.6, -11.45, 20.88], [-1.8, -10.52, 21.58], [-3.6, -8.41, 21.7], [-3.61, -13.45, 21.85], [-1.87, -12.51, 22.61], [-1.82, -10.03, 23.65], [-3.62, -9.08, 24.16], [-3.69, -0.12, 24.88], [-1.85, -12.02, 24.84], [-3.7, -10.97, 25.21], [-0.0, -11.35, 7.07], [-5.41, -10.4, 7.58], [-7.2, -8.21, 7.53], [-0.0, -13.31, 7.98], [-5.41, -12.38, 8.66], [-5.4, -9.9, 9.66], [-0.0, -8.95, 10.35], [-0.0, -13.99, 10.54], [-5.4, -11.89, 10.71], [-0.0, -10.94, 11.35], [0.0, -8.53, 12.49], [-5.4, -7.57, 13.17], [-5.4, -12.58, 13.32], [0.0, -10.52, 13.47], [-5.4, -9.56, 14.15], [-5.4, -7.15, 15.29], [-5.4, -13.25, 15.97], [-7.21, -11.2, 16.12], [-5.4, -9.14, 16.27], [-7.21, -8.18, 16.95], [-5.4, -12.84, 18.09], [-7.21, -11.87, 18.77], [-5.4, -9.82, 18.92], [0.0, -7.76, 19.06], [-7.21, -13.86, 19.75], [-0.02, -11.46, 20.9], [-5.42, -10.48, 21.48], [-7.2, -8.41, 21.71], [-0.02, -13.46, 21.92], [-5.38, -12.51, 22.53], [-5.41, -10.05, 23.53], [-7.19, -9.12, 24.39], [-0.02, -0.03, 24.56], [-5.39, -11.97, 24.51], [-7.15, -11.15, 25.15], [-2.97, -9.0, 53.42], [-6.05, -12.53, 53.42], [-2.42, -5.46, 53.14], [-6.6, -8.99, 53.14], [-0.91, -10.76, 51.48], [-0.91, -7.23, 51.48], [-6.6, -12.53, 49.88], [-2.42, -9.0, 49.88], [-6.01, -9.01, 49.52], [-3.02, -5.46, 49.52], [-6.62, -12.52, 46.2], [-2.4, -9.01, 46.2], [-6.01, -8.99, 45.87], [-3.01, -5.48, 45.88], [-4.51, -7.24, 44.24], [-4.51, -10.77, 44.24], [-3.02, -9.01, 42.6], [-6.01, -12.52, 42.6], [-2.4, -5.48, 42.27], [-6.63, -8.99, 42.27], [-3.02, -8.99, 38.95], [-6.01, -12.54, 38.95], [-2.41, -5.46, 38.62], [-6.61, -9.01, 38.63], [-0.91, -10.77, 36.99], [-0.91, -7.24, 36.99], [-6.62, -12.54, 35.35], [-2.41, -8.98, 35.35], [-6.01, -9.01, 35.03], [-3.02, -5.46, 35.02], [-6.57, -12.54, 31.72], [-2.43, -8.99, 31.72], [-6.06, -9.04, 31.38], [-3.05, -5.47, 31.43], [-4.56, -7.25, 29.78], [-4.48, -10.78, 29.72], [-3.08, -8.97, 28.02], [-5.81, -12.56, 27.94], [-2.6, -5.44, 27.91], [-6.68, -8.97, 27.86], [-2.97, -1.94, 53.42], [-6.05, -5.47, 53.42], [-2.42, -12.53, 53.14], [-6.6, -1.93, 53.14], [-0.91, -3.7, 51.48], [-0.91, -0.17, 51.48], [-6.6, -5.47, 49.88], [-2.42, -1.94, 49.88], [-6.01, -1.95, 49.52], [-3.02, -12.52, 49.52], [-6.62, -5.46, 46.2], [-2.4, -1.95, 46.2], [-6.01, -1.92, 45.87], [-3.01, -12.55, 45.88], [-4.51, -0.18, 44.24], [-4.51, -3.71, 44.24], [-3.02, -1.95, 42.6], [-6.01, -5.45, 42.6], [-2.4, -12.54, 42.27], [-6.63, -1.93, 42.27], [-3.02, -1.93, 38.95], [-6.01, -5.48, 38.95], [-2.41, -12.52, 38.62], [-6.61, -1.95, 38.63], [-0.91, -3.71, 36.99], [-0.91, -0.18, 36.99], [-6.62, -5.48, 35.35], [-2.41, -1.92, 35.35], [-6.01, -1.95, 35.03], [-3.02, -12.52, 35.02], [-6.65, -5.46, 31.73], [-2.4, -1.93, 31.72], [-6.04, -1.92, 31.4], [-2.98, -12.51, 31.41], [-4.46, -0.17, 29.75], [-4.55, -3.66, 29.8], [-2.97, -1.92, 28.1], [-6.12, -5.47, 28.14], [-2.15, -12.5, 27.93], [-6.56, -1.96, 27.78]], "largest_force_eV_per_A": 0.072}, "run_times": ["structure search with the learned potential PET-MAD and D3 (220 atoms): 340 s on 16 vCPUs (AMD EPYC).", "r²SCAN+rVV10 potentials and edges of a bulk crystal in our DFT code, 2 runs (5 to 10 atoms): 6 to 13 s each on 16 vCPUs (AMD EPYC).", "HSE06 band edges of a bulk crystal in our DFT code, 2 runs (5 to 10 atoms): 9 to 21 s each on 16 vCPUs (AMD EPYC, Intel Xeon).", "r²SCAN+rVV10 relaxation of a slab in our DFT code, 3 runs (80 to 220 atoms): 130 to 1,795 s each on 16 vCPUs (Intel Xeon).", "r²SCAN+rVV10 single point of a slab in our DFT code, 3 runs (80 to 220 atoms): 112 to 565 s each on 16 vCPUs (Intel Xeon)."]}